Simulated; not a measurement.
{"series": "The (112) films of Al3Ti (D022)", "what_changes": "the thickness", "about": "These values are gathered from the members' own records, and the series may have further members that aren't given here. A pair of members is compared in the methods that have both. The methods disagree on it if two put it in opposite orders, each by more than any stated margin, and it's otherwise too close to tell if one is within that margin. Signs are counted likewise. A percentage is null where the mean size is within the margin. Agreement between methods doesn't show that they're right.", "quantities": [{"quantity": "the ballistic conductance per area along [11-1], in 1/(fΩ m²)", "methods_and_checks": ["Plane-wave DFT in VASP, for perfect, free-standing cuts through the crystal, relaxed in r²SCAN in their shortest repeat, and scaled to each other method's lattice. Sizes are nominal. The ballistic conductance counts the open channels at 300 K, and isn't a resistivity. It hasn't been checked against measurements."], "members": [{"member": "0.23 nm, of Al3Ti", "note": "It has moments in r²SCAN, unlike the bulk in these runs. r²SCAN tends to overestimate a metal's moments, so they may be too large or spurious.", "r²SCAN": 0.916, "PBEsol": 0.86, "RPBE": 0.849}, {"member": "0.46 nm, of Al6Ti2", "note": "It has moments in r²SCAN, unlike the bulk in these runs. r²SCAN tends to overestimate a metal's moments, so they may be too large or spurious. The methods differ by over half on the largest moment, which is part of their spread.", "r²SCAN": 0.377, "PBEsol": 0.412, "RPBE": 0.401}, {"member": "0.69 nm, of Al9Ti3", "note": "It has moments in r²SCAN, unlike the bulk in these runs. r²SCAN tends to overestimate a metal's moments, so they may be too large or spurious. The methods differ by over half on the largest moment, which is part of their spread.", "r²SCAN": 0.371, "PBEsol": 0.438, "RPBE": 0.468}, {"member": "0.91 nm, of Al12Ti4", "note": "It has moments in r²SCAN, unlike the bulk in these runs. r²SCAN tends to overestimate a metal's moments, so they may be too large or spurious. The methods differ by over half on the largest moment, which is part of their spread.", "r²SCAN": 0.371, "PBEsol": 0.445, "RPBE": 0.436}, {"member": "1.14 nm, of Al15Ti5", "note": "It has moments in r²SCAN, unlike the bulk in these runs. r²SCAN tends to overestimate a metal's moments, so they may be too large or spurious. The methods differ by over half on the largest moment, which is part of their spread.", "r²SCAN": 0.425, "PBEsol": 0.467, "RPBE": 0.455}, {"member": "1.37 nm, of Al18Ti6", "note": "It has moments in r²SCAN, unlike the bulk in these runs. r²SCAN tends to overestimate a metal's moments, so they may be too large or spurious. The methods differ by over half on the largest moment, which is part of their spread.", "r²SCAN": 0.316, "PBEsol": 0.394, "RPBE": 0.376}, {"member": "1.83 nm, of Al24Ti8", "note": "It has moments in r²SCAN, unlike the bulk in these runs. r²SCAN tends to overestimate a metal's moments, so they may be too large or spurious. The methods differ by over half on the largest moment, which is part of their spread.", "r²SCAN": 0.351, "PBEsol": 0.368, "RPBE": 0.36}, {"member": "2.28 nm, of Al30Ti10", "note": "It has moments in r²SCAN, unlike the bulk in these runs. r²SCAN tends to overestimate a metal's moments, so they may be too large or spurious. The methods differ by over half on the largest moment, which is part of their spread.", "r²SCAN": 0.342, "PBEsol": 0.363, "RPBE": 0.355}, {"member": "2.97 nm, of Al39Ti13", "note": "It has moments in r²SCAN, unlike the bulk in these runs. r²SCAN tends to overestimate a metal's moments, so they may be too large or spurious. The methods differ by over half on the largest moment, which is part of their spread.", "r²SCAN": 0.352, "PBEsol": 0.363, "RPBE": 0.355}], "agreement": {"margin": 0.02, "all methods": {"on_each_member's_sign": {"agree": 9, "disagree": 0}, "on_each_pair's_order": {"agree": 20, "disagree": 3, "too_close_to_tell": 13}}, "PBEsol against r²SCAN": {"on_each_member's_sign": {"agree": 9, "disagree": 0}, "on_each_pair's_order": {"agree": 22, "disagree": 3, "too_close_to_tell": 11}, "mean_difference": 0.0321, "mean_absolute_difference_as_percent_of_the_mean_size": 10.5, "mean_absolute_difference_in_changes_between_members_as_percent_of_their_mean_size": 31.1}, "RPBE against r²SCAN": {"on_each_member's_sign": {"agree": 9, "disagree": 0}, "on_each_pair's_order": {"agree": 21, "disagree": 2, "too_close_to_tell": 13}, "mean_difference": 0.026, "mean_absolute_difference_as_percent_of_the_mean_size": 9.6, "mean_absolute_difference_in_changes_between_members_as_percent_of_their_mean_size": 35.3}}}, {"quantity": "the ballistic conductance per area along [1-10], in 1/(fΩ m²)", "methods_and_checks": ["Plane-wave DFT in VASP, for perfect, free-standing cuts through the crystal, relaxed in r²SCAN in their shortest repeat, and scaled to each other method's lattice. Sizes are nominal. The ballistic conductance counts the open channels at 300 K, and isn't a resistivity. It hasn't been checked against measurements."], "members": [{"member": "0.23 nm, of Al3Ti", "note": "It has moments in r²SCAN, unlike the bulk in these runs. r²SCAN tends to overestimate a metal's moments, so they may be too large or spurious.", "r²SCAN": 0.865, "PBEsol": 0.889, "RPBE": 0.859}, {"member": "0.46 nm, of Al6Ti2", "note": "It has moments in r²SCAN, unlike the bulk in these runs. r²SCAN tends to overestimate a metal's moments, so they may be too large or spurious. The methods differ by over half on the largest moment, which is part of their spread.", "r²SCAN": 0.33, "PBEsol": 0.387, "RPBE": 0.377}, {"member": "0.69 nm, of Al9Ti3", "note": "It has moments in r²SCAN, unlike the bulk in these runs. r²SCAN tends to overestimate a metal's moments, so they may be too large or spurious. The methods differ by over half on the largest moment, which is part of their spread.", "r²SCAN": 0.32, "PBEsol": 0.528, "RPBE": 0.442}, {"member": "0.91 nm, of Al12Ti4", "note": "It has moments in r²SCAN, unlike the bulk in these runs. r²SCAN tends to overestimate a metal's moments, so they may be too large or spurious. The methods differ by over half on the largest moment, which is part of their spread.", "r²SCAN": 0.378, "PBEsol": 0.365, "RPBE": 0.36}, {"member": "1.14 nm, of Al15Ti5", "note": "It has moments in r²SCAN, unlike the bulk in these runs. r²SCAN tends to overestimate a metal's moments, so they may be too large or spurious. The methods differ by over half on the largest moment, which is part of their spread.", "r²SCAN": 0.32, "PBEsol": 0.369, "RPBE": 0.359}, {"member": "1.37 nm, of Al18Ti6", "note": "It has moments in r²SCAN, unlike the bulk in these runs. r²SCAN tends to overestimate a metal's moments, so they may be too large or spurious. The methods differ by over half on the largest moment, which is part of their spread.", "r²SCAN": 0.286, "PBEsol": 0.369, "RPBE": 0.36}, {"member": "1.83 nm, of Al24Ti8", "note": "It has moments in r²SCAN, unlike the bulk in these runs. r²SCAN tends to overestimate a metal's moments, so they may be too large or spurious. The methods differ by over half on the largest moment, which is part of their spread.", "r²SCAN": 0.306, "PBEsol": 0.325, "RPBE": 0.317}, {"member": "2.28 nm, of Al30Ti10", "note": "It has moments in r²SCAN, unlike the bulk in these runs. r²SCAN tends to overestimate a metal's moments, so they may be too large or spurious. The methods differ by over half on the largest moment, which is part of their spread.", "r²SCAN": 0.291, "PBEsol": 0.307, "RPBE": 0.297}, {"member": "2.97 nm, of Al39Ti13", "note": "It has moments in r²SCAN, unlike the bulk in these runs. r²SCAN tends to overestimate a metal's moments, so they may be too large or spurious. The methods differ by over half on the largest moment, which is part of their spread.", "r²SCAN": 0.306, "PBEsol": 0.325, "RPBE": 0.315}], "agreement": {"margin": 0.01, "all methods": {"on_each_member's_sign": {"agree": 9, "disagree": 0}, "on_each_pair's_order": {"agree": 24, "disagree": 4, "too_close_to_tell": 8}}, "PBEsol against r²SCAN": {"on_each_member's_sign": {"agree": 9, "disagree": 0}, "on_each_pair's_order": {"agree": 24, "disagree": 4, "too_close_to_tell": 8}, "mean_difference": 0.0513, "mean_absolute_difference_as_percent_of_the_mean_size": 14.3, "mean_absolute_difference_in_changes_between_members_as_percent_of_their_mean_size": 45.1}, "RPBE against r²SCAN": {"on_each_member's_sign": {"agree": 9, "disagree": 0}, "on_each_pair's_order": {"agree": 24, "disagree": 4, "too_close_to_tell": 8}, "mean_difference": 0.0316, "mean_absolute_difference_as_percent_of_the_mean_size": 9.8, "mean_absolute_difference_in_changes_between_members_as_percent_of_their_mean_size": 34.6}}}, {"quantity": "the excess energy over the bulk and any surplus element, for the nominal surface, as a mean of both faces, in J/m²", "methods_and_checks": ["Plane-wave DFT in VASP, for perfect, free-standing cuts through the crystal, relaxed in r²SCAN in their shortest repeat, and scaled to each other method's lattice. Sizes are nominal. The ballistic conductance counts the open channels at 300 K, and isn't a resistivity. It hasn't been checked against measurements."], "members": [{"member": "0.23 nm, of Al3Ti", "note": "It has moments in r²SCAN, unlike the bulk in these runs. r²SCAN tends to overestimate a metal's moments, so they may be too large or spurious.", "r²SCAN": 1.57, "PBEsol": 1.7, "RPBE": 1.38}, {"member": "0.46 nm, of Al6Ti2", "note": "It has moments in r²SCAN, unlike the bulk in these runs. r²SCAN tends to overestimate a metal's moments, so they may be too large or spurious. The methods differ by over half on the largest moment, which is part of their spread.", "r²SCAN": 1.47, "PBEsol": 1.54, "RPBE": 1.25}, {"member": "0.69 nm, of Al9Ti3", "note": "It has moments in r²SCAN, unlike the bulk in these runs. r²SCAN tends to overestimate a metal's moments, so they may be too large or spurious. The methods differ by over half on the largest moment, which is part of their spread.", "r²SCAN": 1.63, "PBEsol": 1.72, "RPBE": 1.41}, {"member": "0.91 nm, of Al12Ti4", "note": "It has moments in r²SCAN, unlike the bulk in these runs. r²SCAN tends to overestimate a metal's moments, so they may be too large or spurious. The methods differ by over half on the largest moment, which is part of their spread.", "r²SCAN": 1.61, "PBEsol": 1.67, "RPBE": 1.37}, {"member": "1.14 nm, of Al15Ti5", "note": "It has moments in r²SCAN, unlike the bulk in these runs. r²SCAN tends to overestimate a metal's moments, so they may be too large or spurious. The methods differ by over half on the largest moment, which is part of their spread.", "r²SCAN": 1.63, "PBEsol": 1.68, "RPBE": 1.38}, {"member": "1.37 nm, of Al18Ti6", "note": "It has moments in r²SCAN, unlike the bulk in these runs. r²SCAN tends to overestimate a metal's moments, so they may be too large or spurious. The methods differ by over half on the largest moment, which is part of their spread.", "r²SCAN": 1.62, "PBEsol": 1.69, "RPBE": 1.39}, {"member": "1.83 nm, of Al24Ti8", "note": "It has moments in r²SCAN, unlike the bulk in these runs. r²SCAN tends to overestimate a metal's moments, so they may be too large or spurious. The methods differ by over half on the largest moment, which is part of their spread.", "r²SCAN": 1.62, "PBEsol": 1.68, "RPBE": 1.38}, {"member": "2.28 nm, of Al30Ti10", "note": "It has moments in r²SCAN, unlike the bulk in these runs. r²SCAN tends to overestimate a metal's moments, so they may be too large or spurious. The methods differ by over half on the largest moment, which is part of their spread.", "r²SCAN": 1.62, "PBEsol": 1.68, "RPBE": 1.39}, {"member": "2.97 nm, of Al39Ti13", "note": "It has moments in r²SCAN, unlike the bulk in these runs. r²SCAN tends to overestimate a metal's moments, so they may be too large or spurious. The methods differ by over half on the largest moment, which is part of their spread.", "r²SCAN": 1.62, "PBEsol": 1.68, "RPBE": 1.38}], "agreement": {"margin": 0.03, "all methods": {"on_each_member's_sign": {"agree": 9, "disagree": 0}, "on_each_pair's_order": {"agree": 8, "disagree": 0, "too_close_to_tell": 28}}, "PBEsol against r²SCAN": {"on_each_member's_sign": {"agree": 9, "disagree": 0}, "on_each_pair's_order": {"agree": 8, "disagree": 0, "too_close_to_tell": 28}, "mean_difference": 0.0722, "mean_absolute_difference_as_percent_of_the_mean_size": 4.5, "mean_absolute_difference_in_changes_between_members_as_percent_of_their_mean_size": 52.4}, "RPBE against r²SCAN": {"on_each_member's_sign": {"agree": 9, "disagree": 0}, "on_each_pair's_order": {"agree": 8, "disagree": 0, "too_close_to_tell": 28}, "mean_difference": -0.229, "mean_absolute_difference_as_percent_of_the_mean_size": 14.3, "mean_absolute_difference_in_changes_between_members_as_percent_of_their_mean_size": 41.7}}}]}